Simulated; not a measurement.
{"series": "Ordered monolayers: R = octyl; bare TiC(100); 3.57 molecules per nm²", "what_changes": "the head", "about": "These values are gathered from the members' own records, and the series may have further members that aren't given here. A pair of members is compared in the methods that have both. The methods disagree on it if two put it in opposite orders, each by more than any stated margin, and it's otherwise too close to tell if one is within that margin. Signs are counted likewise. A percentage is null where the mean size is within the margin. Agreement between methods doesn't show that they're right.", "quantities": [{"quantity": "the energy of the equation, per molecule, in eV", "methods_and_checks": ["Plane-wave PAW DFT in VASP 6.6.1, at 0 K with no vibrations. rev-vdW-DF2 relaxed the structures, and r²SCAN+rVV10, optB88-vdW and BEEF-vdW are single points on those. This slab is thin: with four more planes, two layers' changes of work function moved by 0.10 and 0.06 eV (5 and 19%), and the energy moved by at most 0.05 eV (4%). These calculations missed our marks against measured monolayers, as their changes of work function are off by 69 to 87%, mostly too negative, and their energies are unchecked. A second, harder search of 55 random layers found a packing over 0.1 eV lower for 3 of them, by up to 0.3 eV (16%). It moved their changes of work function, which depend strongly on the packing, by about 0.14 eV (12%) on average, and by up to 1.6 eV."], "members": [{"member": "R–COOH → RCOO* + ½ H₂", "rev-vdW-DF2": -1.63, "r²SCAN+rVV10": -1.68, "optB88-vdW": -2.05, "BEEF-vdW": -1.37}, {"member": "R–NH₂ → RNH₂*", "rev-vdW-DF2": -1.47, "r²SCAN+rVV10": -1.58, "optB88-vdW": -1.77, "BEEF-vdW": -0.96}, {"member": "R–PO(OH)₂ → RPO₃H* + ½ H₂", "rev-vdW-DF2": -2.39, "r²SCAN+rVV10": -2.52, "optB88-vdW": -2.85, "BEEF-vdW": -1.86}, {"member": "R–SH → RS* + ½ H₂", "rev-vdW-DF2": -1.53, "r²SCAN+rVV10": -1.55, "optB88-vdW": -1.73, "BEEF-vdW": -0.96}], "agreement": {"margin": 0.1, "all methods": {"on_each_member's_sign": {"agree": 4, "disagree": 0}, "on_each_pair's_order": {"agree": 3, "disagree": 0, "too_close_to_tell": 3}}, "r²SCAN+rVV10 against rev-vdW-DF2": {"on_each_member's_sign": {"agree": 4, "disagree": 0}, "on_each_pair's_order": {"agree": 3, "disagree": 0, "too_close_to_tell": 3}, "mean_difference": -0.0775, "mean_absolute_difference_as_percent_of_the_mean_size": 4.4, "mean_absolute_difference_in_changes_between_members_as_percent_of_their_mean_size": 13.6}, "optB88-vdW against rev-vdW-DF2": {"on_each_member's_sign": {"agree": 4, "disagree": 0}, "on_each_pair's_order": {"agree": 4, "disagree": 0, "too_close_to_tell": 2}, "mean_difference": -0.345, "mean_absolute_difference_as_percent_of_the_mean_size": 19.7, "mean_absolute_difference_in_changes_between_members_as_percent_of_their_mean_size": 31.5}, "BEEF-vdW against rev-vdW-DF2": {"on_each_member's_sign": {"agree": 4, "disagree": 0}, "on_each_pair's_order": {"agree": 4, "disagree": 0, "too_close_to_tell": 2}, "mean_difference": 0.467, "mean_absolute_difference_as_percent_of_the_mean_size": 26.6, "mean_absolute_difference_in_changes_between_members_as_percent_of_their_mean_size": 33.2}}}, {"quantity": "the change of work function, in eV", "methods_and_checks": ["Plane-wave PAW DFT in VASP 6.6.1, at 0 K with no vibrations. rev-vdW-DF2 relaxed the structures, and r²SCAN+rVV10, optB88-vdW and BEEF-vdW are single points on those. This slab is thin: with four more planes, two layers' changes of work function moved by 0.10 and 0.06 eV (5 and 19%), and the energy moved by at most 0.05 eV (4%). These calculations missed our marks against measured monolayers, as their changes of work function are off by 69 to 87%, mostly too negative, and their energies are unchecked. A second, harder search of 55 random layers found a packing over 0.1 eV lower for 3 of them, by up to 0.3 eV (16%). It moved their changes of work function, which depend strongly on the packing, by about 0.14 eV (12%) on average, and by up to 1.6 eV."], "members": [{"member": "R–COOH → RCOO* + ½ H₂", "rev-vdW-DF2": -0.4, "r²SCAN+rVV10": -0.39, "optB88-vdW": -0.38, "BEEF-vdW": -0.27}, {"member": "R–NH₂ → RNH₂*", "rev-vdW-DF2": -1.98, "r²SCAN+rVV10": -2.03, "optB88-vdW": -1.98, "BEEF-vdW": -1.94}, {"member": "R–PO(OH)₂ → RPO₃H* + ½ H₂", "rev-vdW-DF2": -0.18, "r²SCAN+rVV10": -0.13, "optB88-vdW": -0.16, "BEEF-vdW": -0.04}, {"member": "R–SH → RS* + ½ H₂", "rev-vdW-DF2": -1.8, "r²SCAN+rVV10": -1.89, "optB88-vdW": -1.78, "BEEF-vdW": -1.69}], "agreement": {"margin": 0.3, "all methods": {"on_each_member's_sign": {"agree": 2, "disagree": 0, "too_close_to_tell": 2}, "on_each_pair's_order": {"agree": 4, "disagree": 0, "too_close_to_tell": 2}}, "r²SCAN+rVV10 against rev-vdW-DF2": {"on_each_member's_sign": {"agree": 3, "disagree": 0, "too_close_to_tell": 1}, "on_each_pair's_order": {"agree": 4, "disagree": 0, "too_close_to_tell": 2}, "mean_difference": -0.02, "mean_absolute_difference_as_percent_of_the_mean_size": 4.6, "mean_absolute_difference_in_changes_between_members_as_percent_of_their_mean_size": 7.1}, "optB88-vdW against rev-vdW-DF2": {"on_each_member's_sign": {"agree": 3, "disagree": 0, "too_close_to_tell": 1}, "on_each_pair's_order": {"agree": 4, "disagree": 0, "too_close_to_tell": 2}, "mean_difference": 0.015, "mean_absolute_difference_as_percent_of_the_mean_size": 1.4, "mean_absolute_difference_in_changes_between_members_as_percent_of_their_mean_size": 0.9}, "BEEF-vdW against rev-vdW-DF2": {"on_each_member's_sign": {"agree": 2, "disagree": 0, "too_close_to_tell": 2}, "on_each_pair's_order": {"agree": 4, "disagree": 0, "too_close_to_tell": 2}, "mean_difference": 0.105, "mean_absolute_difference_as_percent_of_the_mean_size": 9.6, "mean_absolute_difference_in_changes_between_members_as_percent_of_their_mean_size": 4.7}}}]}